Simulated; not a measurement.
{"material": "Pm-3n Mo₃Ge(100) on Fm-3m CaO(100)", "family": "metals on semiconductors and insulators", "design": {"substrate": "CaO", "film": "Mo3Ge", "fit": 1}, "method": "One abrupt interface between two stoichiometric slabs in vacuum, at 0 K, with the film strained to the substrate. Indices are on the axes of each space group's standard setting. Each crystal was relaxed beforehand in r²SCAN+rVV10 in VASP. The learned potential PET-MAD ranked its faces and endings, and with D3 chose the arrangement, and but for magnetic metals and some other magnets set the film's thinning and inner displacements and each slab's far face, which DFT holds as they are. r²SCAN+rVV10 in our DFT code (PAW, 480 eV, dipole correction) relaxed up to 6 Å on each side of the interface, and the same atoms of each slab alone, for up to three pairs of endings. The values are those of the pair with the highest work of separation less the cost of its two cuts, which is the potential's less what the bare slabs gain in DFT. Band edges are those of the unstrained bulk crystals in HSE06, plus any spin–orbit shift from r²SCAN in VASP, lined up by the atoms' potentials in each slab's middle, and followed to the interface along any field there.", "check_against_measurements": {"summary": "The barriers were compared with published measurements on 249 pairs, whatever face was measured and with a pair's two barriers related by its measured gap, and were 0.45 eV off for electrons and 0.53 for holes (root mean square), with the largest misses on wide gaps. Their differences between two substrates under one metal beat predicting none, though for electrons only narrowly without the gaps of over 5 eV, but those between two metals on one substrate didn't: they were 0.44 eV off against 0.38, though 70% of those measured at 0.2 eV or more had the right sign. The works were compared with those of 62 pairs, mostly from liquid drops on ceramics or glass and then raised by 28% (the median by which the solid metals' calculated surface energies exceed their liquids' measured surface tensions), and were 0.76 J/m² too high on average, most of all on nitrides, SiC and diamond, and their differences were worse than predicting none (1.04 against 0.54 J/m²). The dipole is unchecked. Where two metals' barriers were calculated to differ by 0.65 eV or more, the measured difference was typically a third of that, so a ranking of metals is the calculation's, and may not hold in real contacts. The 25 electron barriers that were calculated at 0.6 eV or less, with 1.5 eV or more for holes, were 0.5 eV too low on average. About a fifth of the library was added after this comparison: most of its magnets, ordered alloys and semimetals, every crystal of over 24 atoms, and those with Pr, Nd or a noble gas. Eleven electron barriers with those metals, seven of them Cr's, were then 0.77 eV off, or 0.43 without Cr on BN, which was 2.2 eV too low. Three more were stopped unfinished.", "properties": {"electron barrier": {"bar": "missed, with an error in a change of substrate of 0.63 eV, against a bar of 0.40 and 1.31 for predicting no change", "least_change_taken_as_resolved": "0.65 eV"}, "hole barrier": {"bar": "missed, with an error in a change of substrate of 0.80 eV, against a bar of 0.40 and 1.71 for predicting no change", "least_change_taken_as_resolved": "0.8 eV"}}, "failed": {"a barrier's change between two metals on one substrate": "an error of 0.44 eV, against a bar of 0.40 and 0.38 for predicting no change", "work of separation": "an error in a change of 1.04 J/m², against a bar of 0.45 and 0.54 for predicting no change"}}, "known_limit": "Against measurements of liquid metals on crystals with a gap, this method's works of separation did worse than predicting no change. They are those of ideal, clean faces, and can be many times the measured ones, above all on diamond, SiC and nitrides. Our DFT code often warns that a k-mesh, which is shifted off Γ, lacks the crystal's symmetry. For 107 bulk crystals with that warning, the HSE06 gaps were within 0.1 eV of VASP's. Its effect on the slabs is untested.", "warnings": ["Nothing tests how far the two crystals would react in time, or whether this interface could be grown. Other faces, endings or oxygen contents can give very different values."], "substrate": {"formula": "CaO", "space_group": "Fm-3m", "lattice_lengths_A": [4.793, 4.793, 4.793], "face": "(100)", "cells_in_the_ending": 1, "outer_planes_before_relaxing": "CaO, CaO at 2.4 Å", "on_the_relaxed_bare_face": "each element's outermost atom lies at a depth of 0.0 Å for Ca and 0.0 Å for O", "hse06_gap_eV": 5.31, "r2scan_rvv10_gap_without_spin_orbit_coupling_eV": 4.16, "spin_orbit_coupling_included": false, "bare_ionisation_energy_eV": 5.2, "bare_electron_affinity_eV": -0.12}, "film": {"formula": "Mo3Ge", "space_group": "Pm-3n", "lattice_lengths_A": [4.932, 4.932, 4.932], "face": "(100)", "cells_in_the_ending": 1, "outer_planes_before_relaxing": "Mo, Mo₂Ge at 1.2 Å, Mo at 2.5 Å", "on_the_relaxed_bare_face": "each element's outermost atom lies at a depth of 0.0 Å for Mo and 0.9 Å for Ge", "note": "The lattice lengths are the unstrained crystal's, and the bare levels the strained film's.", "bare_work_function_eV": 4.05}, "fit": "1 cell of Mo₃Ge(100) on 2 of CaO(100), with [001] along [001], in 23.0 Å² and 52 atoms; the film is strained by −2.8% and −2.8% in the plane and +1.6% along its normal", "values": {"electron_barrier_eV": 1.72, "hole_barrier_eV": 3.59, "work_of_separation_J_per_m2": 1.63, "shortest_distance_across_A": 2.06, "interface_dipole_eV": 2.44}, "standard_errors": {}, "definitions": {"electron_barrier_eV": "The substrate's conduction edge less the Fermi level.", "hole_barrier_eV": "The Fermi level less the substrate's valence edge.", "work_of_separation_J_per_m2": "The energy to part the interface into two relaxed slabs, with the film still strained.", "shortest_distance_across_A": "The shortest distance between an atom of the substrate and one of the film.", "interface_dipole_eV": "How far joining raises the film's levels against the substrate's, from where a common vacuum level puts them."}, "search": ["the learned potential PET-MAD, with D3's dispersion, relaxed 32 placings of 2 pairs of endings, and has a work of separation of 1.67 J/m² for this one", "CaO ends, before relaxing and in one cell of its face, in CaO, CaO at 2.4 Å", "Mo₃Ge ends, before relaxing and in one cell of its face, in Mo, Mo₂Ge at 1.2 Å, Mo at 2.5 Å"], "other_endings": ["in the same DFT with Mo₃Ge ending in Mo₂Ge, Mo at 1.2 Å, Mo₂Ge at 2.5 Å, which ranks 0.59 J/m² behind: electron barrier 1.69 eV, hole barrier 3.62 eV, dipole +3.18 eV and work of separation 1.10 J/m², with a bare work function of 4.76 eV for Mo₃Ge and Mo–O nearest across (its joined cell's furthest atom, of Mo, moved 0.35 Å)"], "bonding": "shortest distance across 2.06 Å (Mo–O, the film's atom first); contacts within 1.17 times their covalent radii and 0.7 Å of both atoms' shortest: Mo–O 4.4 per nm² at 2.06 Å, Ge–Ca 4.4 per nm² at 3.22 Å, Mo–Ca 8.7 per nm² at 3.65 Å", "structure": {"cell_A": [[3.389, 3.389, 0.0], [-3.389, 3.389, 0.0], [0.0, 0.0, 43.2]], "symbols": "Ca O Ca O Ca O Ca O Ca O Ca O Ca O Ca O Ca O Ca O Ca O Ca O Ca O Ca O Ca O Ca O Mo Mo Ge Mo Mo Mo Ge Mo Mo Mo Ge Mo Mo Mo Ge Mo Mo Mo Ge Mo", "substrate_atoms": 32, "positions_from_the_learned_potential_A": [[-1.69, 5.08, 6.55], [-0.0, 6.78, 6.59], [0.0, 6.78, 8.92], [1.69, 1.69, 8.93], [1.69, 1.69, 11.31], [0.0, 0.0, 11.31], [0.0, 0.0, 13.71], [1.69, 1.69, 13.71], [1.69, 1.69, 16.1], [0.0, 0.0, 16.1], [-0.0, 0.0, 18.5], [1.69, 1.69, 18.5], [-1.69, 5.08, 20.86], [0.0, 0.0, 20.9], [-3.39, 3.39, 23.32], [-1.69, 5.09, 23.46], [1.7, 5.08, 6.55], [-0.0, 3.39, 6.59], [0.0, 3.39, 8.92], [1.69, 5.08, 8.93], [1.69, 5.08, 11.31], [0.0, 3.39, 11.31], [0.0, 3.39, 13.71], [1.69, 5.08, 13.71], [1.69, 5.08, 16.1], [0.0, 3.39, 16.1], [-0.0, 3.39, 18.5], [1.69, 5.08, 18.5], [-1.69, 1.7, 20.88], [0.0, 3.39, 20.92], [0.0, 3.39, 23.33], [-1.69, 1.7, 23.11], [-2.54, 2.54, 36.42], [2.54, 4.23, 36.43], [0.0, 3.38, 36.65], [-1.69, 5.08, 35.56], [-0.84, 2.54, 34.13], [0.85, 4.23, 34.13], [0.0, 6.77, 34.08], [-1.69, 5.08, 32.95], [0.85, 5.93, 31.67], [2.54, 4.23, 31.67], [0.0, 3.38, 31.67], [-1.69, 5.08, 30.44], [-0.84, 2.54, 29.16], [0.85, 4.23, 29.16], [-3.38, 3.39, 29.19], [-1.69, 5.08, 27.96], [-2.54, 2.55, 26.7], [-0.83, 0.85, 26.71], [0.0, 3.39, 26.46], [1.7, 1.7, 25.52]], "relaxed_positions_A": [[-1.69, 5.08, 6.55], [-0.0, 6.78, 6.59], [0.0, 6.78, 8.92], [1.69, 1.69, 8.93], [1.69, 1.69, 11.31], [0.0, 0.0, 11.31], [0.0, 0.0, 13.71], [1.69, 1.69, 13.71], [1.69, 1.69, 16.1], [0.0, 0.0, 16.1], [0.0, 0.0, 18.5], [1.69, 1.69, 18.5], [-1.69, 5.08, 20.86], [0.0, 0.0, 20.89], [-3.39, 3.39, 23.33], [-1.69, 5.08, 23.52], [1.7, 5.08, 6.55], [-0.0, 3.39, 6.59], [0.0, 3.39, 8.92], [1.69, 5.08, 8.93], [1.69, 5.08, 11.31], [0.0, 3.39, 11.31], [0.0, 3.39, 13.71], [1.69, 5.08, 13.71], [1.69, 5.08, 16.1], [0.0, 3.39, 16.1], [0.0, 3.39, 18.5], [1.69, 5.08, 18.5], [-1.69, 1.69, 20.88], [0.0, 3.39, 20.91], [0.0, 3.39, 23.34], [-1.69, 1.69, 23.07], [-2.54, 2.54, 36.51], [2.54, 4.23, 36.51], [0.0, 3.39, 36.73], [-1.69, 5.08, 35.64], [-0.84, 2.54, 34.22], [0.85, 4.23, 34.22], [0.0, 6.78, 34.17], [-1.69, 5.08, 33.03], [0.85, 5.93, 31.75], [2.54, 4.24, 31.75], [0.0, 3.39, 31.75], [-1.69, 5.08, 30.51], [-0.84, 2.54, 29.22], [0.85, 4.23, 29.23], [-3.39, 3.39, 29.24], [-1.69, 5.08, 28.04], [-2.54, 2.54, 26.77], [-0.84, 0.85, 26.77], [0.0, 3.39, 26.55], [1.7, 1.69, 25.58]], "largest_force_eV_per_A": 0.064}, "run_times": ["structure search with the learned potential PET-MAD and D3 (52 atoms): 86 s on 16 vCPUs (AMD EPYC).", "r²SCAN+rVV10 potentials and edges of a bulk crystal in our DFT code (2 atoms): 4 s on 16 vCPUs (AMD EPYC).", "HSE06 band edges of a bulk crystal in our DFT code (2 atoms): 9 s on 16 vCPUs (AMD EPYC).", "r²SCAN+rVV10 relaxation of a slab in our DFT code, 5 runs (20 to 52 atoms): 28 to 338 s each on 16 vCPUs (AMD EPYC, Intel Xeon).", "r²SCAN+rVV10 single point of a slab in our DFT code, 5 runs (20 to 52 atoms): 22 to 307 s each on 16 vCPUs (AMD EPYC, Intel Xeon)."]}